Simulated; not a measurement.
{"formula": "SrAu2(SO4)4", "space_group": "C2/m", "property": "effective masses", "method": {"name": "r²SCAN without spin–orbit coupling or phonons, as the bare bands' conductivity masses, averaged over each edge's carriers at 300 K", "program": "The DFT code and BoltzTraP2 26.3.1"}, "notes": ["A carrier's mass is the harmonic mean over directions.", "The distance to the next band is the least at one k-point, among the states within 0.1 eV of the edge.", "A density-of-states mass gives the effective density of states at 300 K, and can lie under the conductivity mass where a band isn't parabolic.", "Spin–orbit coupling on its heavy atoms can change the masses markedly.", "Values are capped at 50 mₑ. A heavier mass is only rough, and the interpolation's noise can make it far too light.", "Coordinates of k are in the reciprocal axes of the conventional cell.", "The remaining notes are on the crystal's structure and ground state.", "In our tests on compounds of Rh, Ir, Pd, Pt or Au with oxygen or a halogen, the gap in r²SCAN was typically 30 to 50% narrower than HSE06's, which may itself be too wide."], "caution": "Some of these results are doubtful; see the notes after them.", "values": {"electron_mass_mₑ": 20, "electron_masses_by_direction_mₑ": {"at 16° from [101]": 12, "along b": 18, "at 13° from [10−1]": "over 50"}, "electron_density_of_states_mass_mₑ": 17, "effective_density_of_conduction_states_at_300_K_per_cm3": 1.7e+21, "conduction_bottom_at": "near k = (0, 0.33, 0.5)", "distance_to_the_next_conduction_band_eV": 0.07, "hole_mass_mₑ": 10, "hole_masses_by_direction_mₑ": {"along b": 3.6, "along a": "over 50", "normal to the ab plane": "over 50"}, "hole_density_of_states_mass_mₑ": 13, "effective_density_of_valence_states_at_300_K_per_cm3": 1.2e+21, "valence_top_at": "zone-boundary point k = (0, 0, 0.5)", "distance_to_the_next_valence_band_eV": 0.09}, "structure": {"cell": {"a": 9.389, "b": 9.043, "c": 8.903, "beta": 111.69}, "sites": [["Sr", "2a", 0, 0, 0], ["Au", "2c", 0, 0, 0.5], ["Au", "2d", 0, 0.5, 0.5], ["S", "8j", 0.1609, 0.2493, 0.7351], ["O", "8j", 0.0186, 0.348, 0.6692], ["O", "8j", 0.1375, 0.1608, 0.8582], ["O", "8j", 0.1642, 0.152, 0.595], ["O", "8j", 0.2009, 0.1639, 0.2181]], "relaxed_in": "r²SCAN", "starting_structure": "a guess, made by putting other elements into another crystal's structure, and relaxing or resizing it with learned potentials"}, "ground_state": {"method": "r²SCAN", "program": "dft", "energy_above_hull_meV_per_atom": 0, "magnetic_order": "none"}, "notes_on_the_results": {"notes": ["Electrons, whose edge lies at a point near k = (0, 0.33, 0.5): 11.7 mₑ at 16° from [101], 17.7 along b and 160 at 13° from [10−1], with a harmonic mean of 20.2. Their density-of-states mass, with all bands and valleys, is 16.9 mₑ. At the edge's own wavevector, the next band lies 0.17 eV higher. Among the states within 0.1 eV of the edge, that vertical distance falls to about 0.07 eV.", "Holes, whose edge lies at the zone-boundary point k = (0, 0, 0.5): 3.58 mₑ along b, 57 along a and 280 normal to the ab plane, with a harmonic mean of 10.0. Their density-of-states mass, with all bands and valleys, is 13.1 mₑ. At the edge's own wavevector, the next band lies 0.34 eV lower. Among the states within 0.1 eV of the edge, that vertical distance falls to about 0.09 eV."], "on_the_method": {"known_error": "We have no test on bands as narrow as its electrons' and holes', whose masses depend strongly on the functional, and whose real carriers often hop as small polarons."}}, "run_times": {"this_property": ["r²SCAN single point with band energies, 5 runs (23 atoms, 32 k-points): from 10 s (bands at 44 k-points) to 39 s (bands at 320 k-points) on 16 vCPUs (AMD EPYC), summing to 2.0 min.", "r²SCAN single point with band energies (23 atoms, 32 k-points, bands at 2 k-points): 11 s on 4 vCPUs (AMD EPYC).", "BoltzTraP2, band interpolation and Boltzmann transport (23 atoms, 5 bands, 410 irreducible k-points): 5 s on 4 vCPUs (AMD EPYC).", "Together these used 33 vCPU-minutes."]}}